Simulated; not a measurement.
{"material": "P3₁21 Te(10-10) on P-3m1 MgCl₂(0001)", "family": "junctions of semiconductors and insulators", "design": {"substrate": "MgCl2", "film": "Te", "fit": 1}, "method": "One abrupt interface between two stoichiometric slabs in vacuum, at 0 K, with the film strained to the substrate. Indices are on the axes of each space group's standard setting. Each crystal was relaxed beforehand in r²SCAN+rVV10 in VASP. The learned potential PET-MAD ranked its faces and endings, and with D3 chose the arrangement, and but for magnetic metals and some other magnets set the film's thinning and inner displacements and each slab's far face, which DFT holds as they are. r²SCAN+rVV10 in our DFT code (PAW, 480 eV, dipole correction) relaxed up to 6 Å on each side of the interface, and the same atoms of each slab alone, for up to three pairs of endings. The values are those of the pair with the highest work of separation less the cost of its two cuts, which is the potential's less what the bare slabs gain in DFT. Band edges are those of the unstrained bulk crystals in HSE06, plus any spin–orbit shift from r²SCAN in VASP, lined up by the atoms' potentials in each slab's middle, and followed to the interface along any field there.", "check_against_measurements": {"summary": "The valence offsets were compared with published measurements on 103 pairs, whatever face was measured, and the conduction offsets on 40, many of them derived from measured gaps. They were 0.91 and 0.93 eV off (root mean square). Half of the valence offsets were within 0.38 eV, but 19 missed by over 1 eV, and the worst by 3.9 eV. Sorted afterwards, those with a face that is said to be made neutral by a partly filled plane, or with a warning of a field, did no better than predicting no change, and those with a gap of over 6 eV were about 1.2 eV off. The work and the dipole are unchecked. About a fifth of the library was added after this comparison: most of its magnets, ordered alloys and semimetals, every crystal of over 24 atoms, and those with Pr, Nd or a noble gas.", "properties": {"valence offset": {"bar": "missed, with a mean error in a change of 0.92 eV, against a bar of 0.35 and 1.76 for predicting no change", "least_change_taken_as_resolved": "0.95 eV"}, "conduction offset": {"bar": "missed, with a mean error in a change of 0.70 eV, against a bar of 0.35 and 1.42 for predicting no change", "least_change_taken_as_resolved": "0.95 eV"}}}, "warnings": ["Nothing tests how far the two crystals would react in time, or whether this interface could be grown. Other faces, endings or oxygen contents can give very different values."], "substrate": {"formula": "MgCl2", "space_group": "P-3m1", "lattice_lengths_A": [3.615, 3.615, 5.845], "face": "(0001)", "cells_in_the_ending": 1, "outer_planes_before_relaxing": "Cl, Mg at 1.4 Å, Cl at 2.7 Å", "on_the_relaxed_bare_face": "each element's outermost atom lies at a depth of 0.0 Å for Cl and 1.4 Å for Mg", "hse06_gap_eV": 7.0, "r2scan_rvv10_gap_without_spin_orbit_coupling_eV": 6.38, "spin_orbit_coupling_included": false, "bare_ionisation_energy_eV": 8.92, "bare_electron_affinity_eV": 1.92}, "film": {"formula": "Te", "space_group": "P3_121", "lattice_lengths_A": [4.467, 4.467, 5.95], "face": "(10-10)", "cells_in_the_ending": 1, "outer_planes_before_relaxing": "Te, Te at 1.0 Å, Te at 2.1 Å", "note": "The lattice lengths are the unstrained crystal's, and the bare levels the strained film's.", "hse06_gap_eV": 0.41, "r2scan_rvv10_gap_without_spin_orbit_coupling_eV": 0.34, "spin_orbit_coupling_included": true, "bare_ionisation_energy_eV": 4.71, "bare_electron_affinity_eV": 4.29}, "fit": "5 cells of Te(10-10) on 12 of MgCl₂(0001), with [2-42-3] along [11-20], in 135.8 Å² and 234 atoms; the film is strained by +4.0% and −1.7% in the plane and −2.2% along its normal", "values": {"valence_offset_eV": 4.31, "conduction_offset_eV": -2.28, "work_of_separation_J_per_m2": 0.16, "shortest_distance_across_A": 3.54, "interface_dipole_eV": 0.1, "alignment": "straddling (type I), with the lower conduction edge in Te and the higher valence edge in Te"}, "standard_errors": {}, "definitions": {"valence_offset_eV": "The film's valence edge less the substrate's.", "conduction_offset_eV": "The film's conduction edge less the substrate's.", "work_of_separation_J_per_m2": "The energy to part the interface into two relaxed slabs, with the film still strained.", "shortest_distance_across_A": "The shortest distance between an atom of the substrate and one of the film.", "interface_dipole_eV": "How far joining raises the film's levels against the substrate's, from where a common vacuum level puts them."}, "search": ["the learned potential PET-MAD, with D3's dispersion, relaxed 32 placings, and has a work of separation of 0.20 J/m² for this one", "MgCl₂ ends, before relaxing and in one cell of its face, in Cl, Mg at 1.4 Å, Cl at 2.7 Å", "Te ends, before relaxing and in one cell of its face, in Te, Te at 1.0 Å, Te at 2.1 Å", "Te is chiral, and the search may have laid it in either hand"], "other_endings": [], "bonding": "shortest distance across 3.54 Å (Te–Cl, the film's atom first); contacts within 1.17 times their covalent radii and 0.7 Å of both atoms' shortest: none", "structure": {"cell_A": [[-10.844, 0.0, 0.0], [3.615, -12.522, 0.0], [0.0, 0.0, 57.6]], "symbols": "Cl Mg Cl Cl Mg Cl Cl Mg Cl Cl Mg Cl Cl Mg Cl Cl Mg Cl Cl Mg Cl Cl Mg Cl Cl Mg Cl Cl Mg Cl Cl Mg Cl Cl Mg Cl Cl Mg Cl Cl Mg Cl Cl Mg Cl Cl Mg Cl Cl Mg Cl Cl Mg Cl Cl Mg Cl Cl Mg Cl Cl Mg Cl Cl Mg Cl Cl Mg Cl Cl Mg Cl Cl Mg Cl Cl Mg Cl Cl Mg Cl Cl Mg Cl Cl Mg Cl Cl Mg Cl Cl Mg Cl Cl Mg Cl Cl Mg Cl Cl Mg Cl Cl Mg Cl Cl Mg Cl Cl Mg Cl Cl Mg Cl Cl Mg Cl Cl Mg Cl Cl Mg Cl Cl Mg Cl Cl Mg Cl Cl Mg Cl Cl Mg Cl Cl Mg Cl Cl Mg Cl Cl Mg Cl Te Te Te Te Te Te Te Te Te Te Te Te Te Te Te Te Te Te Te Te Te Te Te Te Te Te Te Te Te Te Te Te Te Te Te Te Te Te Te Te Te Te Te Te Te Te Te Te Te Te Te Te Te Te Te Te Te Te Te Te Te Te Te Te Te Te Te Te Te Te Te Te Te Te Te Te Te Te Te Te Te Te Te Te Te Te Te Te Te Te", "substrate_atoms": 144, "positions_from_the_learned_potential_A": [[-3.62, -8.35, 6.55], [-5.43, -9.4, 7.93], [-5.43, -7.31, 9.29], [-3.61, -8.35, 12.38], [-5.42, -9.39, 13.75], [-5.42, -7.3, 15.12], [-3.61, -8.35, 18.23], [-5.42, -9.39, 19.59], [-5.42, -7.3, 20.96], [-3.6, -8.35, 24.04], [-5.41, -9.39, 25.36], [-5.44, -7.3, 26.73], [-5.43, -5.22, 6.55], [-7.24, -6.27, 7.93], [-7.23, -4.18, 9.29], [-5.42, -5.22, 12.38], [-7.23, -6.26, 13.75], [-7.23, -4.17, 15.12], [-5.42, -5.22, 18.23], [-7.23, -6.26, 19.59], [-7.23, -4.17, 20.96], [-5.42, -5.21, 24.03], [-7.24, -6.26, 25.37], [-7.22, -4.18, 26.77], [-7.23, -2.09, 6.55], [-9.04, -3.14, 7.93], [-9.04, -1.05, 9.29], [-7.23, -2.09, 12.38], [-9.04, -3.13, 13.75], [-9.04, -1.04, 15.12], [-7.23, -2.09, 18.23], [-9.04, -3.13, 19.59], [-9.04, -1.04, 20.96], [-7.23, -2.09, 24.03], [-9.03, -3.13, 25.38], [-9.04, -1.03, 26.77], [-0.0, -8.35, 6.55], [-1.81, -9.4, 7.93], [-1.81, -7.31, 9.29], [0.0, -8.35, 12.38], [-1.81, -9.39, 13.75], [-1.81, -7.3, 15.12], [0.0, -8.35, 18.23], [-1.81, -9.39, 19.59], [-1.81, -7.3, 20.96], [-0.0, -8.35, 24.06], [-1.81, -9.39, 25.42], [-1.82, -7.3, 26.8], [-1.81, -5.22, 6.55], [-3.62, -6.27, 7.93], [-3.62, -4.18, 9.29], [-1.81, -5.22, 12.38], [-3.61, -6.26, 13.75], [-3.61, -4.17, 15.12], [-1.81, -5.22, 18.23], [-3.61, -6.26, 19.59], [-3.61, -4.17, 20.96], [-1.8, -5.21, 24.05], [-3.61, -6.25, 25.38], [-3.62, -4.18, 26.79], [-3.62, -2.09, 6.55], [-5.43, -3.14, 7.93], [-5.43, -1.05, 9.29], [-3.61, -2.09, 12.38], [-5.42, -3.13, 13.75], [-5.42, -1.04, 15.12], [-3.61, -2.09, 18.23], [-5.42, -3.13, 19.59], [-5.42, -1.04, 20.96], [-3.61, -2.09, 24.04], [-5.42, -3.14, 25.38], [-5.44, -1.06, 26.76], [-1.81, -11.48, 6.55], [-7.24, -0.0, 7.93], [-3.62, -10.44, 9.29], [-1.81, -11.48, 12.38], [-7.23, -0.0, 13.75], [-3.61, -10.43, 15.12], [-1.81, -11.48, 18.23], [-7.23, -0.0, 19.59], [-3.61, -10.43, 20.96], [-1.8, -11.47, 24.05], [-3.62, -12.51, 25.38], [-3.62, -10.43, 26.79], [-7.23, -8.35, 6.55], [1.8, -9.4, 7.93], [1.8, -7.31, 9.29], [-7.23, -8.35, 12.38], [1.81, -9.39, 13.75], [1.81, -7.3, 15.12], [-7.23, -8.35, 18.23], [1.81, -9.39, 19.59], [1.81, -7.3, 20.96], [-7.24, -8.35, 24.03], [1.81, -9.39, 25.4], [1.81, -7.31, 26.8], [-9.04, -5.22, 6.55], [-0.01, -6.27, 7.93], [-0.0, -4.18, 9.29], [-9.04, -5.22, 12.38], [0.0, -6.26, 13.75], [0.0, -4.17, 15.12], [-9.04, -5.22, 18.23], [0.0, -6.26, 19.59], [0.0, -4.17, 20.96], [-9.05, -5.22, 24.04], [-0.0, -6.27, 25.42], [0.02, -4.16, 26.78], [-0.0, -2.09, 6.55], [-1.81, -3.14, 7.93], [-1.81, -1.05, 9.29], [0.0, -2.09, 12.38], [-1.81, -3.13, 13.75], [-1.81, -1.04, 15.12], [0.0, -2.09, 18.23], [-1.81, -3.13, 19.59], [-1.81, -1.04, 20.96], [-0.01, -2.08, 24.04], [-1.81, -3.12, 25.41], [-1.81, -1.04, 26.81], [1.8, -11.48, 6.55], [-3.62, -0.0, 7.93], [-0.0, -10.44, 9.29], [1.81, -11.48, 12.38], [-3.61, -0.0, 13.75], [0.0, -10.43, 15.12], [1.81, -11.48, 18.23], [-3.61, -0.0, 19.59], [0.0, -10.43, 20.96], [1.8, -11.48, 24.05], [-3.62, -0.0, 25.41], [0.01, -10.44, 26.8], [-5.43, -11.48, 6.55], [-0.01, -0.0, 7.93], [-7.23, -10.44, 9.29], [-5.42, -11.48, 12.38], [0.0, 0.0, 13.75], [-7.23, -10.43, 15.12], [-5.42, -11.48, 18.23], [0.0, 0.0, 19.59], [-7.23, -10.43, 20.96], [-5.42, -11.49, 24.02], [-0.01, -0.0, 25.39], [-7.2, -10.43, 26.75], [-1.55, -0.06, 51.05], [-1.74, -2.71, 50.18], [0.85, -3.41, 49.1], [-3.37, -1.38, 47.23], [0.03, -1.55, 46.25], [-0.98, -4.74, 45.26], [-1.56, -0.14, 43.47], [-1.78, -2.8, 42.46], [0.83, -3.49, 41.48], [-3.37, -1.39, 39.69], [0.03, -1.55, 38.68], [-0.98, -4.74, 37.7], [-1.56, -0.14, 35.91], [-1.78, -2.8, 34.9], [0.82, -3.5, 33.92], [-3.42, -1.49, 32.08], [-0.02, -1.68, 30.96], [-1.13, -4.91, 30.12], [-8.78, -5.07, 51.05], [1.88, -7.71, 50.18], [-6.38, -8.42, 49.1], [0.25, -6.38, 47.23], [-7.2, -6.55, 46.25], [2.64, -9.75, 45.26], [-8.79, -5.15, 43.47], [1.83, -7.81, 42.46], [-6.4, -8.5, 41.48], [0.25, -6.4, 39.69], [-7.2, -6.55, 38.68], [2.64, -9.75, 37.7], [-8.79, -5.15, 35.91], [1.83, -7.81, 34.9], [-6.42, -8.52, 33.92], [0.19, -6.48, 32.05], [-7.25, -6.7, 30.98], [2.47, -9.93, 30.11], [-5.17, -10.08, 51.05], [-8.96, -0.2, 50.18], [-6.38, -0.9, 49.1], [-6.98, -11.39, 47.23], [-3.59, -11.56, 46.25], [-8.21, -2.24, 45.26], [-5.17, -10.16, 43.47], [-9.01, -0.29, 42.46], [-6.4, -0.99, 41.48], [-6.98, -11.41, 39.69], [-3.59, -11.56, 38.68], [-8.21, -2.24, 37.7], [-5.17, -10.16, 35.91], [-9.01, -0.29, 34.9], [-6.42, -1.01, 33.92], [-7.04, -11.51, 32.02], [-3.63, -11.68, 31.01], [-8.33, -2.43, 30.07], [-5.17, -2.57, 51.05], [-5.35, -5.21, 50.18], [-2.77, -5.91, 49.1], [-6.98, -3.88, 47.23], [-3.59, -4.05, 46.25], [-4.59, -7.25, 45.26], [-5.17, -2.64, 43.47], [-5.4, -5.3, 42.46], [-2.79, -5.99, 41.48], [-6.98, -3.9, 39.69], [-3.59, -4.05, 38.68], [-4.59, -7.25, 37.7], [-5.17, -2.64, 35.91], [-5.4, -5.3, 34.9], [-2.8, -6.02, 33.92], [-7.06, -4.01, 32.03], [-3.67, -4.17, 31.03], [-4.69, -7.44, 30.14], [-1.55, -7.58, 51.05], [-1.74, -10.22, 50.18], [0.85, -10.92, 49.1], [-3.37, -8.89, 47.23], [0.03, -9.06, 46.25], [-0.98, -12.25, 45.26], [-1.56, -7.65, 43.47], [-1.78, -10.31, 42.46], [0.83, -11.0, 41.48], [-3.37, -8.9, 39.69], [0.03, -9.06, 38.68], [-0.98, -12.25, 37.7], [-1.56, -7.65, 35.91], [-1.78, -10.31, 34.9], [0.82, -11.02, 33.93], [-3.43, -9.01, 32.11], [-0.06, -9.18, 31.02], [-1.05, -12.36, 30.16]], "relaxed_positions_A": [[-3.62, -8.35, 6.55], [-5.43, -9.4, 7.93], [-5.43, -7.31, 9.29], [-3.61, -8.35, 12.38], [-5.42, -9.39, 13.75], [-5.42, -7.3, 15.12], [-3.61, -8.35, 18.23], [-5.42, -9.39, 19.59], [-5.42, -7.3, 20.96], [-3.6, -8.35, 24.03], [-5.41, -9.39, 25.37], [-5.44, -7.3, 26.72], [-5.43, -5.22, 6.55], [-7.24, -6.27, 7.93], [-7.23, -4.18, 9.29], [-5.42, -5.22, 12.38], [-7.23, -6.26, 13.75], [-7.23, -4.17, 15.12], [-5.42, -5.22, 18.23], [-7.23, -6.26, 19.59], [-7.23, -4.17, 20.96], [-5.42, -5.21, 24.01], [-7.24, -6.26, 25.38], [-7.22, -4.18, 26.76], [-7.23, -2.09, 6.55], [-9.04, -3.14, 7.93], [-9.04, -1.05, 9.29], [-7.23, -2.09, 12.38], [-9.04, -3.13, 13.75], [-9.04, -1.04, 15.12], [-7.23, -2.09, 18.23], [-9.04, -3.13, 19.59], [-9.04, -1.04, 20.96], [-7.23, -2.09, 24.02], [-9.03, -3.12, 25.4], [-9.04, -1.03, 26.77], [-0.0, -8.35, 6.55], [-1.81, -9.4, 7.93], [-1.81, -7.31, 9.29], [0.0, -8.35, 12.38], [-1.81, -9.39, 13.75], [-1.81, -7.3, 15.12], [0.0, -8.35, 18.23], [-1.81, -9.39, 19.59], [-1.81, -7.3, 20.96], [-0.0, -8.35, 24.06], [-1.81, -9.39, 25.43], [-1.82, -7.3, 26.8], [-1.81, -5.22, 6.55], [-3.62, -6.27, 7.93], [-3.62, -4.18, 9.29], [-1.81, -5.22, 12.38], [-3.61, -6.26, 13.75], [-3.61, -4.17, 15.12], [-1.81, -5.22, 18.23], [-3.61, -6.26, 19.59], [-3.61, -4.17, 20.96], [-1.8, -5.21, 24.05], [-3.61, -6.26, 25.4], [-3.62, -4.18, 26.79], [-3.62, -2.09, 6.55], [-5.43, -3.14, 7.93], [-5.43, -1.05, 9.29], [-3.61, -2.09, 12.38], [-5.42, -3.13, 13.75], [-5.42, -1.04, 15.12], [-3.61, -2.09, 18.23], [-5.42, -3.13, 19.59], [-5.42, -1.04, 20.96], [-3.61, -2.09, 24.04], [-5.42, -3.14, 25.39], [-5.44, -1.06, 26.75], [-1.81, -11.48, 6.55], [-7.24, -0.0, 7.93], [-3.62, -10.44, 9.29], [-1.81, -11.48, 12.38], [-7.23, 0.0, 13.75], [-3.61, -10.43, 15.12], [-1.81, -11.48, 18.23], [-7.23, 0.0, 19.59], [-3.61, -10.43, 20.96], [-1.8, -11.47, 24.05], [-3.61, -12.51, 25.39], [-3.62, -10.43, 26.78], [-7.23, -8.35, 6.55], [1.8, -9.4, 7.93], [1.8, -7.31, 9.29], [-7.23, -8.35, 12.38], [1.81, -9.39, 13.75], [1.81, -7.3, 15.12], [-7.23, -8.35, 18.23], [1.81, -9.39, 19.59], [1.81, -7.3, 20.96], [-7.25, -8.35, 24.02], [1.81, -9.39, 25.42], [1.81, -7.31, 26.8], [-9.04, -5.22, 6.55], [-0.01, -6.27, 7.93], [-0.0, -4.18, 9.29], [-9.04, -5.22, 12.38], [0.0, -6.26, 13.75], [0.0, -4.17, 15.12], [-9.04, -5.22, 18.23], [0.0, -6.26, 19.59], [0.0, -4.17, 20.96], [-9.05, -5.22, 24.03], [-0.0, -6.26, 25.43], [0.02, -4.16, 26.77], [-0.0, -2.09, 6.55], [-1.81, -3.14, 7.93], [-1.81, -1.05, 9.29], [0.0, -2.09, 12.38], [-1.81, -3.13, 13.75], [-1.81, -1.04, 15.12], [0.0, -2.09, 18.23], [-1.81, -3.13, 19.59], [-1.81, -1.04, 20.96], [-0.01, -2.08, 24.04], [-1.81, -3.12, 25.42], [-1.81, -1.04, 26.8], [1.8, -11.48, 6.55], [-3.62, -0.0, 7.93], [-0.0, -10.44, 9.29], [1.81, -11.48, 12.38], [-3.61, 0.0, 13.75], [0.0, -10.43, 15.12], [1.81, -11.48, 18.23], [-3.61, 0.0, 19.59], [0.0, -10.43, 20.96], [1.8, -11.48, 24.04], [-3.62, -0.0, 25.43], [0.0, -10.44, 26.8], [-5.43, -11.48, 6.55], [-0.01, -0.0, 7.93], [-7.23, -10.44, 9.29], [-5.42, -11.48, 12.38], [0.0, 0.0, 13.75], [-7.23, -10.43, 15.12], [-5.42, -11.48, 18.23], [0.0, 0.0, 19.59], [-7.23, -10.43, 20.96], [-5.42, -11.48, 24.01], [-0.01, -0.0, 25.4], [-7.2, -10.43, 26.74], [-1.57, -0.11, 51.02], [-1.76, -2.75, 50.15], [0.82, -3.45, 49.07], [-3.39, -1.42, 47.2], [0.0, -1.59, 46.22], [-1.0, -4.79, 45.23], [-1.58, -0.18, 43.44], [-1.8, -2.84, 42.43], [0.81, -3.53, 41.45], [-3.39, -1.43, 39.66], [0.0, -1.59, 38.65], [-1.0, -4.79, 37.67], [-1.58, -0.18, 35.88], [-1.8, -2.84, 34.87], [0.8, -3.53, 33.9], [-3.41, -1.48, 32.1], [-0.02, -1.67, 31.01], [-1.12, -4.9, 30.15], [-8.8, -5.12, 51.02], [1.86, -7.76, 50.15], [-6.41, -8.46, 49.07], [0.23, -6.43, 47.2], [-7.23, -6.6, 46.22], [2.61, -9.79, 45.23], [-8.81, -5.19, 43.44], [1.81, -7.85, 42.43], [-6.42, -8.54, 41.45], [0.23, -6.44, 39.66], [-7.23, -6.6, 38.65], [2.61, -9.79, 37.67], [-8.81, -5.19, 35.88], [1.81, -7.85, 34.87], [-6.44, -8.55, 33.9], [0.19, -6.48, 32.08], [-7.25, -6.69, 31.02], [2.49, -9.91, 30.15], [-5.19, -10.12, 51.02], [-8.99, -0.24, 50.15], [-6.41, -0.95, 49.07], [-7.0, -11.44, 47.2], [-3.61, -11.61, 46.22], [-8.23, -2.28, 45.23], [-5.2, -10.2, 43.44], [-9.03, -0.34, 42.43], [-6.42, -1.03, 41.45], [-7.0, -11.45, 39.66], [-3.61, -11.61, 38.65], [-8.23, -2.28, 37.67], [-5.2, -10.2, 35.88], [-9.03, -0.34, 34.87], [-6.43, -1.04, 33.89], [-7.04, -11.51, 32.06], [-3.63, -11.68, 31.05], [-8.31, -2.42, 30.11], [-5.19, -2.61, 51.02], [-5.37, -5.25, 50.15], [-2.79, -5.95, 49.07], [-7.0, -3.92, 47.2], [-3.61, -4.09, 46.22], [-4.62, -7.29, 45.23], [-5.2, -2.69, 43.44], [-5.42, -5.35, 42.43], [-2.81, -6.04, 41.45], [-7.0, -3.94, 39.66], [-3.61, -4.09, 38.65], [-4.62, -7.29, 37.67], [-5.2, -2.69, 35.88], [-5.42, -5.35, 34.87], [-2.82, -6.04, 33.9], [-7.05, -4.0, 32.06], [-3.66, -4.16, 31.06], [-4.67, -7.43, 30.18], [-1.57, -7.62, 51.02], [-1.76, -10.26, 50.15], [0.82, -10.96, 49.07], [-3.39, -8.93, 47.2], [0.0, -9.1, 46.22], [-1.0, -12.3, 45.23], [-1.58, -7.7, 43.44], [-1.8, -10.35, 42.43], [0.81, -11.05, 41.45], [-3.39, -8.95, 39.66], [0.0, -9.1, 38.65], [-1.0, -12.3, 37.67], [-1.58, -7.7, 35.88], [-1.8, -10.35, 34.87], [0.8, -11.05, 33.9], [-3.42, -9.01, 32.13], [-0.06, -9.17, 31.06], [-1.05, -12.37, 30.18]], "largest_force_eV_per_A": 0.031}, "run_times": ["structure search with the learned potential PET-MAD and D3 (234 atoms): 314 s on 16 vCPUs (AMD EPYC).", "r²SCAN+rVV10 potentials and edges of a bulk crystal in our DFT code, 2 runs (3 atoms): 4 s each on 16 vCPUs (AMD EPYC).", "HSE06 band edges of a bulk crystal in our DFT code, 2 runs (3 atoms): 5 to 7 s each on 16 vCPUs (AMD EPYC).", "r²SCAN+rVV10 relaxation of a slab in our DFT code, 3 runs (90 to 234 atoms): 69 to 954 s each on 16 vCPUs (AMD EPYC, Intel Xeon).", "r²SCAN+rVV10 single point of a slab in our DFT code, 3 runs (90 to 234 atoms): 43 to 623 s each on 16 vCPUs (AMD EPYC, Intel Xeon)."]}